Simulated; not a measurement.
{"property": "segregation of a dopant, solute or vacancy to a planar fault", "host": "Ru", "host_structure": "hcp", "fault": "coherent twin boundary on (1 0 -1 2)", "guest": "Ir on a site of Ru", "series": ["Guests on sites of Ru at the coherent twin boundary on (1 0 -1 2) in hcp Ru"], "definition": "A segregation energy is that of the cell with the guest at a site, less that with it at the reference, 8.2 Å from the fault's middle. A negative one means that the fault binds the guest. The crystal is mirrored across the boundary.", "method": "r²SCAN, with plane waves and PAW, in a fixed periodic cell of 264 sites, in which the faults lie 17 Å apart and the guest 10.3 Å from its images. The learned potential PET-MAD, which knows no charge, relaxed 15 starts, with the guest or its neighbours pushed off each site. r²SCAN relaxed every atom, from each ideal site, keeping each start's symmetry. The plane waves faded out smoothly about a cutoff of 570 eV, with Gaussian smearing of 0.2 eV, and energies are taken to zero width. It was relaxed on 3×3×1 k-points, and its energy is on 6×6×2. The DFT code's search for lower electronic states ran on each final structure, on the coarser mesh, and included magnetic ones. PBEsol and RPBE repeated the main sites as single points on r²SCAN's structures, at 360 and 360 eV. The structures were scaled by 0.996 for PBEsol and 1.011 for RPBE, which brings the pure host to that functional's own volume. There is no spin–orbit coupling, and no vibration or temperature. Neighbours are listed out to 3.22 Å, or to 1.22 times the nearest one's distance if that is more.", "known_errors": "These segregation energies haven't been checked against measurements. Wider or longer cells, or denser k-meshes, moved the energies of ten substitutional solutes in nonmagnetic elemental metals by 0.005 eV (5%) on average, and at most by 0.02. Larger cells weren't tried in compounds. A search with three times the starts and no symmetry changed one of 13 cases drawn at random, none of them an interstitial, by over 0.01 eV. That was Ni in TiN, by 0.06, which can leave its site in several directions. A metal's expansion is an estimate, corrected by the finer mesh's stress and a guessed stiffness, and can differ by 0.05 Å from its relaxed structure's.", "segregation_energy_on_the_tighter_site_in_the_fault's_middle_plane_eV": {"r2SCAN": 0.07, "PBEsol": 0.074, "RPBE": 0.054}, "agreement": "The methods agree on the sign. They span 0.02, or 30% of their mean size.", "lowest_site_near_the_fault": {"height_ang": -1.31, "segregation_energy_eV": {"r2SCAN": 0.016, "PBEsol": 0.017, "RPBE": 0.016}}, "sites": [{"height_ang": 0.0, "segregation_energy_eV": {"r2SCAN": 0.07, "PBEsol": 0.074, "RPBE": 0.054}, "r2SCAN": {"without_the_guest": {"neighbours_ang": "4 Ru at 2.530, 1 Ru at 2.589, 4 Ru at 2.641, 2 Ru at 2.704", "bader_charge_e": -0.01}, "neighbours_ang": "4 Ru at 2.549, 1 Ru at 2.607, 4 Ru at 2.648, 2 Ru at 2.704", "move_off_the_site_ang": 0.0, "bader_charge_e": -0.43, "segregation_on_the_coarser_mesh_eV": 0.066}}, {"height_ang": 0.0, "segregation_energy_eV": {"r2SCAN": 0.033, "PBEsol": 0.032, "RPBE": 0.04}, "r2SCAN": {"without_the_guest": {"neighbours_ang": "1 Ru at 2.589, 4 Ru at 2.669, 2 Ru at 2.704, 4 Ru at 2.928, 2 Ru at 2.934", "bader_charge_e": 0.01}, "neighbours_ang": "1 Ru at 2.594, 4 Ru at 2.688, 2 Ru at 2.713, 4 Ru at 2.920, 2 Ru at 2.939", "move_off_the_site_ang": 0.01, "bader_charge_e": -0.42, "segregation_on_the_coarser_mesh_eV": 0.033}}, {"height_ang": -1.31, "segregation_energy_eV": {"r2SCAN": 0.016, "PBEsol": 0.017, "RPBE": 0.016}, "r2SCAN": {"without_the_guest": {"neighbours_ang": "1 Ru at 2.619, 2 Ru at 2.641, 2 Ru at 2.647, 2 Ru at 2.669, 2 Ru at 2.704, 2 Ru at 2.715, 1 Ru at 2.802", "bader_charge_e": -0.01}, "neighbours_ang": "1 Ru at 2.636, 4 Ru at 2.653, 2 Ru at 2.687, 2 Ru at 2.709, 2 Ru at 2.717, 1 Ru at 2.802", "move_off_the_site_ang": 0.01, "bader_charge_e": -0.44, "segregation_on_the_coarser_mesh_eV": 0.014}}, {"height_ang": -7.66, "segregation_energy_eV": {"r2SCAN": 0.004}, "r2SCAN": {"without_the_guest": {"neighbours_ang": "3 Ru at 2.635, 2 Ru at 2.644, 1 Ru at 2.652, 4 Ru at 2.704, 2 Ru at 2.709", "bader_charge_e": 0.0}, "neighbours_ang": "3 Ru at 2.646, 2 Ru at 2.654, 1 Ru at 2.663, 6 Ru at 2.712", "move_off_the_site_ang": 0.0, "bader_charge_e": -0.43, "segregation_on_the_coarser_mesh_eV": -0.001}}, {"height_ang": -8.18, "role": "the reference", "stands_at_eV": 0.0, "r2SCAN": {"without_the_guest": {"neighbours_ang": "4 Ru at 2.637, 2 Ru at 2.654, 2 Ru at 2.697, 2 Ru at 2.704, 2 Ru at 2.709", "bader_charge_e": 0.0}, "neighbours_ang": "4 Ru at 2.649, 2 Ru at 2.663, 2 Ru at 2.704, 4 Ru at 2.712", "move_off_the_site_ang": 0.0, "bader_charge_e": -0.43}}], "relaxation_volume_at_the_reference_from_the_cell's_pressure_r2SCAN_ang3": 0.6, "clean_fault_r2SCAN": {"energy_mJ_per_m2": 981, "expansion_along_the_normal_ang": 0.09, "volume_for_each_site_ang3": 13.57}, "perfect_crystal_r2SCAN": {"space_group": "P6_3/mmc (194)", "unstrained_cell_to_which_the_indices_refer": {"a_ang": 2.704, "b_ang": 2.704, "c_ang": 4.263, "alpha": 90.0, "beta": 90.0, "gamma": 120.0}, "bulk_modulus_at_fixed_shape_and_sites_GPa": 338}, "structures_r2SCAN": {"about": "The atoms are those nearest the guest, in Å from it, with z along the fault's normal.", "cell_ang": [[8.113, -6.333, 0.0], [8.113, 6.333, 0.0], [0.0, 0.0, 34.85]], "at_a_height_of_0.0_ang": ["Ir 0.000 0.000 0.000", "Ru -1.360 -0.884 -1.966", "Ru -1.360 -0.884 1.966", "Ru 1.360 -0.884 -1.966", "Ru 1.360 -0.884 1.966", "Ru 0.000 -2.607 0.000", "Ru -1.358 1.856 -1.313", "Ru -1.358 1.856 1.313", "Ru 1.358 1.856 -1.313", "Ru 1.358 1.856 1.313", "Ru 2.704 -0.005 0.000", "Ru -2.704 -0.005 0.000", "Ru 0.000 0.875 -3.457", "Ru 0.000 0.875 3.457", "Ru 2.705 -2.596 0.000", "Ru -2.705 -2.596 0.000", "Ru 0.000 3.751 0.000", "Ru 0.000 -2.879 -2.923", "Ru 0.000 -2.879 2.923", "Ru -2.704 0.875 -3.455", "Ru -2.704 0.875 3.455", "Ru 2.704 0.875 -3.455", "Ru 2.704 0.875 3.455", "Ru 0.000 3.457 -2.922", "Ru 0.000 3.457 2.922", "Ru 4.057 -0.878 -1.953", "Ru 4.057 -0.878 1.953", "Ru -4.057 -0.878 -1.953", "Ru -4.057 -0.878 1.953", "Ru -2.705 3.743 0.000"], "at_the_reference": ["Ir 0.000 0.000 0.000", "Ru 0.000 -0.281 -2.633", "Ru 0.000 2.596 0.524", "Ru -1.357 0.858 2.109", "Ru 1.357 0.858 2.109", "Ru 1.357 -2.026 -1.071", "Ru -1.357 -2.026 -1.071", "Ru 1.355 -1.743 1.561", "Ru -1.355 -1.743 1.561", "Ru 2.710 0.001 0.002", "Ru -2.710 0.001 0.002", "Ru -1.354 1.735 -1.588", "Ru 1.354 1.735 -1.588", "Ru 0.000 -0.873 3.655", "Ru 2.707 -0.278 -2.626", "Ru -2.706 2.588 0.522", "Ru 2.706 2.588 0.522", "Ru -2.707 -0.278 -2.626", "Ru 0.000 -3.752 0.520", "Ru 0.000 2.875 3.159", "Ru 0.000 -2.874 -3.166", "Ru 2.704 -0.872 3.652", "Ru -2.704 -0.872 3.652", "Ru -1.353 4.316 -1.066", "Ru 1.353 4.316 -1.066", "Ru -4.058 0.854 2.100", "Ru 4.058 0.854 2.100", "Ru 2.704 -3.749 0.520", "Ru -2.704 -3.749 0.520", "Ru 4.057 -2.019 -1.066"]}, "run_times": ["r²SCAN relaxation of the perfect crystal, in the DFT code (2 atoms): 19 s on 8 vCPUs (AMD EPYC).", "a search of a boundary's structures on the learned potential PET-MAD (44 atoms): 78 s on 16 vCPUs (AMD EPYC).", "r²SCAN relaxation of a fault, with single points of it and of the perfect crystal, in the DFT code (44 atoms): 1,285 s on 16 vCPUs (AMD EPYC).", "a search of a guest's sites and forms on the learned potential PET-MAD (264 atoms): 70 s on 16 vCPUs (AMD EPYC).", "r²SCAN runs of the wide cell without a guest, in the DFT code, 2 runs (264 atoms): 738 to 813 s each on 16 vCPUs (AMD EPYC, Intel Xeon).", "r²SCAN relaxation and single point of a guest at one site, in the DFT code, 5 runs (264 atoms): 213 to 272 s each on one H200.", "PBEsol search for the perfect crystal's volume, in the DFT code (2 atoms): 7 s on 8 vCPUs (AMD EPYC).", "PBEsol single points on r²SCAN's structures, in the DFT code, 4 runs (264 atoms): 1,508 to 4,361 s each on 32 vCPUs (AMD EPYC, Intel Xeon).", "RPBE search for the perfect crystal's volume, in the DFT code (2 atoms): 9 s on 8 vCPUs (AMD EPYC).", "RPBE single points on r²SCAN's structures, in the DFT code, 4 runs (264 atoms): 1,327 to 2,506 s each on 32 vCPUs (AMD EPYC, Intel Xeon)."]}